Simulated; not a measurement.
{"title": "Ordered monolayers of R–OH (R = phenyl) on bare Cu(111)", "method": "Plane-wave PAW DFT in VASP 6.6.1, at 0 K with no vibrations. rev-vdW-DF2 relaxed the structures, and r²SCAN+rVV10, optB88-vdW and BEEF-vdW are single points on those. The three vdW-DFs use VASP's recommended PAW datasets at 500 eV, and r²SCAN+rVV10 harder ones at 600 eV. The single points have real-space projectors, a dipole correction and on a metal a finer mesh of k-points than the relaxations. Smearing is Gaussian, of 0.15 eV on a metal and otherwise 0.03, and energies are extrapolated to none. At each density, rigid molecules with extended chains were packed from random starts, the learned potential PET-MAD-S with D3 relaxed and varied the best of those, and DFT relaxed the lowest few. The free molecule is the lowest of up to four conformers, with its chain extended.", "known_errors": "This kind of calculation missed our marks against measured monolayers, each of which was compared at its measured density, or else at the one with the lowest energy per molecule. For 33 layers the change of work function was off by 0.5 to 0.6 eV (69 to 87%, by the functional), mostly too negative, which is about as poor as guessing one value. Only 8 of those were measured from a clean face, and there rev-vdW-DF2 was off by 0.4 eV (56%). The tilts of 22 were off by 23° (109%), mostly too large. The thicknesses of 13 were off by 18%, and the densities of 18 by 19%, both mostly too small. The energies are unchecked. A second, harder search of 55 random layers found a packing over 0.1 eV lower for 3 of them, by up to 0.3 eV (16%). It moved their changes of work function, which depend strongly on the packing, by about 0.14 eV (12%) on average, and by up to 1.6 eV. Finer k-points moved 16 layers' energies by at most 0.02 eV (0.3% on average). The layer is a perfect crystal with at most three molecules in its cell, on a flat face. So small a cell can space the heads unevenly, which overstates a layer's crowding. A real layer has disordered chains, domains and pinholes, and may rebuild the face, as thiolates do on Cu, Ag and Au by binding adatoms. The search started from the stated form of the head, with acidic protons free to move, so another form may be lower. No barrier to forming the layer, or to its falling apart, was calculated. The energies leave out the entropy that a gas loses on binding, and any solvent, so they don't by themselves say which density forms. ", "face": {"name": "bare Cu(111)", "made": "The slab was cut from the bulk crystal, with 4 atomic layers. The lowest 2 are held at the bulk's places. It keeps the lattice constants of r²SCAN+rVV10, and was relaxed again in each layer's own cell."}, "molecule": {"formula": "C₆H₆O", "smiles": "Oc1ccccc1", "R": "phenyl"}, "equation": "R–OH → RO* + ½ H₂", "notation": "* marks what is on the face, and a negative energy is downhill from the clean face and the gas. A tilt is from the face's normal, and the thickness runs from the clean face's highest atom to each molecule's highest, both other than H, and is averaged over the cell's molecules. The change of work function is that of the vacuum level over the face, against that under the slab.", "layers": [{"molecules_per_nm²": 5.21, "area_per_molecule_Å²": 19.2, "molecules_in_the_cell": 2, "k_points": "7×7", "energy_of_the_equation_per_molecule_eV": {"rev-vdW-DF2": -0.38, "r²SCAN+rVV10": -0.6, "optB88-vdW": -0.57, "BEEF-vdW": 0.07}, "energy_per_area_in_rev-vdW-DF2_eV_per_nm²": -2.0, "change_of_work_function_eV": {"rev-vdW-DF2": -1.02, "r²SCAN+rVV10": -0.97, "optB88-vdW": -0.9, "BEEF-vdW": -0.82}, "work_function_of_the_clean_slab_eV": {"rev-vdW-DF2": 5.08, "r²SCAN+rVV10": 4.97, "optB88-vdW": 5.08, "BEEF-vdW": 4.99}, "tilt_of_each_tail_degrees": [4, 5], "thickness_Å": 5.6, "each_molecule's_bonds_to_the_face_Å": ["O–Cu 2.02, O–Cu 2.04, O–Cu 2.20", "O–Cu 2.02, O–Cu 2.04, O–Cu 2.13"], "packings_relaxed_with_the_potential": 64, "DFT's_other_packings_above_it_eV_per_molecule": [0.11, 0.19]}, {"molecules_per_nm²": 4.55, "area_per_molecule_Å²": 22.0, "molecules_in_the_cell": 2, "k_points": "5×8", "energy_of_the_equation_per_molecule_eV": {"rev-vdW-DF2": -0.55, "r²SCAN+rVV10": -0.75, "optB88-vdW": -0.74, "BEEF-vdW": -0.23}, "energy_per_area_in_rev-vdW-DF2_eV_per_nm²": -2.5, "change_of_work_function_eV": {"rev-vdW-DF2": -0.86, "r²SCAN+rVV10": -0.86, "optB88-vdW": -0.82, "BEEF-vdW": -0.7}, "work_function_of_the_clean_slab_eV": {"rev-vdW-DF2": 5.07, "r²SCAN+rVV10": 4.96, "optB88-vdW": 5.08, "BEEF-vdW": 4.99}, "tilt_of_each_tail_degrees": [3, 3], "thickness_Å": 5.6, "each_molecule's_bonds_to_the_face_Å": ["O–Cu 2.04, O–Cu 2.05, O–Cu 2.08", "O–Cu 2.04, O–Cu 2.05, O–Cu 2.08"], "packings_relaxed_with_the_potential": 60, "DFT's_other_packings_above_it_eV_per_molecule": [0.05, 0.1]}, {"molecules_per_nm²": 3.64, "area_per_molecule_Å²": 27.4, "molecules_in_the_cell": 1, "k_points": "7×10", "energy_of_the_equation_per_molecule_eV": {"rev-vdW-DF2": -0.47, "r²SCAN+rVV10": -0.71, "optB88-vdW": -0.65, "BEEF-vdW": -0.11}, "energy_per_area_in_rev-vdW-DF2_eV_per_nm²": -1.7, "change_of_work_function_eV": {"rev-vdW-DF2": -0.56, "r²SCAN+rVV10": -0.57, "optB88-vdW": -0.52, "BEEF-vdW": -0.38}, "work_function_of_the_clean_slab_eV": {"rev-vdW-DF2": 5.07, "r²SCAN+rVV10": 4.95, "optB88-vdW": 5.08, "BEEF-vdW": 4.98}, "tilt_of_each_tail_degrees": [41], "thickness_Å": 4.7, "each_molecule's_bonds_to_the_face_Å": ["O–Cu 2.02, O–Cu 2.02"], "packings_relaxed_with_the_potential": 50, "DFT's_other_packings_above_it_eV_per_molecule": [0.0, 0.02]}], "between_the_densities": {"molecules_per_nm²_with_the_lowest_energy_per_molecule": {"rev-vdW-DF2": 4.55, "r²SCAN+rVV10": 4.55, "optB88-vdW": 4.55, "BEEF-vdW": 4.55}, "one_density_is_within_0.05_eV_of_the_lowest_in_every_method": true, "energy_of_each_added_molecule_eV": {"from 3.64 to 4.55 per nm²": {"rev-vdW-DF2": -0.8, "r²SCAN+rVV10": -0.9, "optB88-vdW": -1.1, "BEEF-vdW": -0.7}, "from 4.55 to 5.21 per nm²": {"rev-vdW-DF2": 0.8, "r²SCAN+rVV10": 0.4, "optB88-vdW": 0.6, "BEEF-vdW": 2.2}}, "note": "An added molecule's energy is a small difference between two layers, which magnifies their errors several times."}, "structure_of_one_layer": {"molecules_per_nm²": 4.55, "cell_Å": [[0.0, 8.721, 0.0], [-5.035, 0.0, 0.0], [0.0, 0.0, 30.0]], "atoms_Å": ["Cu -2.52 5.81 1.00 held", "Cu -1.26 5.09 3.06 held", "Cu -0.00 4.33 5.13", "Cu -3.75 3.62 7.25", "Cu -2.52 1.45 1.00 held", "Cu -1.26 0.73 3.06 held", "Cu -0.00 -0.02 5.21", "Cu -3.80 7.98 7.25", "Cu -1.26 3.63 1.00 held", "Cu 0.00 2.91 3.06 held", "Cu -3.78 2.17 5.13", "Cu -2.51 1.43 7.12", "Cu 0.00 5.81 1.00 held", "Cu -3.78 5.09 3.06 held", "Cu -2.52 4.34 5.21", "Cu -1.30 3.63 7.26", "Cu -1.26 7.99 1.00 held", "Cu 0.00 7.27 3.06 held", "Cu -3.77 6.53 5.13", "Cu -2.53 5.76 7.25", "Cu 0.00 1.45 1.00 held", "Cu -3.78 0.73 3.06 held", "Cu -2.52 -0.03 5.13", "Cu -1.22 7.99 7.26", "Cu -3.78 3.63 1.00 held", "Cu -2.52 2.91 3.06 held", "Cu -1.25 2.17 5.13", "Cu 0.01 1.40 7.25", "Cu -3.78 7.99 1.00 held", "Cu -2.52 7.27 3.06 held", "Cu -1.27 6.53 5.13", "Cu -0.00 5.79 7.12", "O -2.48 7.24 8.68", "C -2.49 7.18 10.05", "C -3.43 6.36 10.70", "C -3.43 6.30 12.10", "C -2.50 7.04 12.84", "C -1.58 7.85 12.18", "C -1.57 7.93 10.79", "H -4.15 5.79 10.11", "H -4.17 5.66 12.59", "H -2.51 6.98 13.93", "H -0.84 8.43 12.75", "H -0.84 8.55 10.26", "O -5.07 2.87 8.68", "C -5.04 2.81 10.05", "C -5.96 3.56 10.80", "C -5.93 3.48 12.19", "C -4.99 2.68 12.84", "C -4.07 1.94 12.08", "C -4.09 2.01 10.69", "H -6.70 4.18 10.29", "H -6.66 4.06 12.77", "H -4.97 2.62 13.93", "H -3.32 1.31 12.57", "H -3.37 1.44 10.09"]}, "run_times": ["rev-vdW-DF2 relaxation of a molecule in VASP, with the learned potential PET-MAD-S choosing the steps (13 atoms): 161 s on 32 vCPUs (AMD EPYC).", "single points of a molecule in VASP, in rev-vdW-DF2, optB88-vdW, BEEF-vdW (13 atoms): 359 s on 32 vCPUs (AMD EPYC).", "single points of a molecule in VASP, in r²SCAN+rVV10 (13 atoms): 249 s on 32 vCPUs (AMD EPYC).", "rev-vdW-DF2 relaxation of a molecule in VASP, with the learned potential PET-MAD-S choosing the steps (2 atoms): 160 s on 8 vCPUs (AMD EPYC).", "single points of a molecule in VASP, in rev-vdW-DF2, optB88-vdW, BEEF-vdW (2 atoms): 206 s on 8 vCPUs (AMD EPYC).", "single points of a molecule in VASP, in r²SCAN+rVV10 (2 atoms): 183 s on 8 vCPUs (AMD EPYC).", "search over packings with the learned potential PET-MAD-S and D3, 2 runs (52 to 56 atoms): 179 to 308 s each on 32 vCPUs (AMD EPYC).", "rev-vdW-DF2 relaxation in VASP, with the learned potential PET-MAD-S choosing the steps, 6 runs (52 to 56 atoms): 1,538 to 2,154 s each on 32 vCPUs (AMD EPYC).", "rev-vdW-DF2 relaxation in VASP, with the learned potential PET-MAD-S choosing the steps, 12 runs (20 to 32 atoms): 373 to 4,658 s each on 16 vCPUs (AMD EPYC, Intel Xeon).", "single points in VASP, in rev-vdW-DF2, optB88-vdW, BEEF-vdW, 5 runs (52 to 56 atoms): 1,896 to 2,695 s each on 32 vCPUs (AMD EPYC, Intel Xeon).", "single points in VASP, in rev-vdW-DF2, optB88-vdW, BEEF-vdW, 7 runs (20 to 32 atoms): 1,456 to 2,723 s each on 16 vCPUs (AMD EPYC, Intel Xeon).", "single points in VASP, in r²SCAN+rVV10, 6 runs (20 to 56 atoms): 1,157 to 2,424 s each on 32 vCPUs (AMD EPYC).", "single points in VASP, in rev-vdW-DF2, with spin, 2 runs (52 to 56 atoms): 704 to 725 s each on 32 vCPUs (AMD EPYC).", "search over packings with the learned potential PET-MAD-S and D3 (32 atoms): 110 s on 16 vCPUs (AMD EPYC).", "single points in VASP, in rev-vdW-DF2, with spin (32 atoms): 524 s on 16 vCPUs (AMD EPYC)."]}